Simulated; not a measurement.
{"material": "Pm-3m CoAl(111) on Immm CsO(011)", "family": "metals on semiconductors and insulators", "design": {"substrate": "CsO", "film": "CoAl", "fit": 1}, "method": "One abrupt interface between two stoichiometric slabs in vacuum, at 0 K, with the film strained to the substrate. Indices are on the axes of each space group's standard setting. Each crystal was relaxed beforehand in r²SCAN+rVV10 in VASP. The learned potential PET-MAD ranked its faces and endings, and with D3 chose the arrangement, and but for magnetic metals and some other magnets set the film's thinning and inner displacements and each slab's far face, which DFT holds as they are. r²SCAN+rVV10 in our DFT code (PAW, 480 eV, dipole correction) relaxed up to 6 Å on each side of the interface, and the same atoms of each slab alone, for up to three pairs of endings. The values are those of the pair with the highest work of separation less the cost of its two cuts, which is the potential's less what the bare slabs gain in DFT. Band edges are those of the unstrained bulk crystals in HSE06, plus any spin–orbit shift from r²SCAN in VASP, lined up by the atoms' potentials in each slab's middle, and followed to the interface along any field there.", "check_against_measurements": {"summary": "The barriers were compared with published measurements on 249 pairs, whatever face was measured and with a pair's two barriers related by its measured gap, and were 0.45 eV off for electrons and 0.53 for holes (root mean square), with the largest misses on wide gaps. Their differences between two substrates under one metal beat predicting none, though for electrons only narrowly without the gaps of over 5 eV, but those between two metals on one substrate didn't: they were 0.44 eV off against 0.38, though 70% of those measured at 0.2 eV or more had the right sign. The works were compared with those of 62 pairs, mostly from liquid drops on ceramics or glass and then raised by 28% (the median by which the solid metals' calculated surface energies exceed their liquids' measured surface tensions), and were 0.76 J/m² too high on average, most of all on nitrides, SiC and diamond, and their differences were worse than predicting none (1.04 against 0.54 J/m²). The dipole is unchecked. Where two metals' barriers were calculated to differ by 0.65 eV or more, the measured difference was typically a third of that, so a ranking of metals is the calculation's, and may not hold in real contacts. The 25 electron barriers that were calculated at 0.6 eV or less, with 1.5 eV or more for holes, were 0.5 eV too low on average. About a fifth of the library was added after this comparison: most of its magnets, ordered alloys and semimetals, every crystal of over 24 atoms, and those with Pr, Nd or a noble gas. Eleven electron barriers with those metals, seven of them Cr's, were then 0.77 eV off, or 0.43 without Cr on BN, which was 2.2 eV too low. Three more were stopped unfinished.", "properties": {"electron barrier": {"bar": "missed, with an error in a change of substrate of 0.63 eV, against a bar of 0.40 and 1.31 for predicting no change", "least_change_taken_as_resolved": "0.65 eV"}, "hole barrier": {"bar": "missed, with an error in a change of substrate of 0.80 eV, against a bar of 0.40 and 1.71 for predicting no change", "least_change_taken_as_resolved": "0.8 eV"}}, "failed": {"a barrier's change between two metals on one substrate": "an error of 0.44 eV, against a bar of 0.40 and 0.38 for predicting no change", "work of separation": "an error in a change of 1.04 J/m², against a bar of 0.45 and 0.54 for predicting no change"}}, "known_limit": "Against measurements of liquid metals on crystals with a gap, this method's works of separation did worse than predicting no change. They are those of ideal, clean faces, and can be many times the measured ones, above all on diamond, SiC and nitrides. Our DFT code often warns that a k-mesh, which is shifted off Γ, lacks the crystal's symmetry. For 107 bulk crystals with that warning, the HSE06 gaps were within 0.1 eV of VASP's. Its effect on the slabs is untested.", "warnings": ["Nothing tests how far the two crystals would react in time, or whether this interface could be grown. Other faces, endings or oxygen contents can give very different values."], "caution": "Some of these results are doubtful; see the notes after them.", "substrate": {"formula": "CsO", "space_group": "Immm", "lattice_lengths_A": [4.281, 6.384, 7.485], "face": "(011)", "cells_in_the_ending": 1, "outer_planes_before_relaxing": "Cs, O at 0.6 Å, O at 1.8 Å, Cs at 2.4 Å", "on_the_relaxed_bare_face": "each element's outermost atom lies at a depth of 0.0 Å for Cs and 0.7 Å for O", "hse06_gap_eV": 3.23, "r2scan_rvv10_gap_without_spin_orbit_coupling_eV": 2.08, "spin_orbit_coupling_included": true, "bare_ionisation_energy_eV": 2.47, "bare_electron_affinity_eV": -0.76}, "film": {"formula": "CoAl", "space_group": "Pm-3m", "lattice_lengths_A": [2.817, 2.817, 2.817], "face": "(111)", "cells_in_the_ending": 1, "outer_planes_before_relaxing": "Co, Al at 0.8 Å, Co at 1.6 Å, Al at 2.4 Å", "on_the_relaxed_bare_face": "each element's outermost atom lies at a depth of 0.0 Å for Co and 0.6 Å for Al", "note": "The lattice lengths are the unstrained crystal's, and the bare levels the strained film's.", "bare_work_function_eV": 4.49}, "fit": "6 cells of CoAl(111) on 4 of CsO(011), with [01-1] along [3-11], in 84.2 Å² and 160 atoms; the film is strained by +3.9% and −1.6% in the plane and +0.0% along its normal", "values": {"electron_barrier_eV": 2.49, "hole_barrier_eV": 0.74, "work_of_separation_J_per_m2": 0.45, "shortest_distance_across_A": 3.25, "interface_dipole_eV": 2.77}, "standard_errors": {"electron_barrier_eV": 0.2, "hole_barrier_eV": 0.2, "interface_dipole_eV": 0.2}, "definitions": {"electron_barrier_eV": "The substrate's conduction edge less the Fermi level.", "hole_barrier_eV": "The Fermi level less the substrate's valence edge.", "work_of_separation_J_per_m2": "The energy to part the interface into two relaxed slabs, with the film still strained.", "shortest_distance_across_A": "The shortest distance between an atom of the substrate and one of the film.", "interface_dipole_eV": "How far joining raises the film's levels against the substrate's, from where a common vacuum level puts them.", "standard_errors": "Rough allowances for tied endings, a field in a slab, charge in r²SCAN's bands or a semimetal's gap on the k-mesh. They aren't statistical, and leave out the method's own error."}, "search": ["the learned potential PET-MAD, with D3's dispersion, relaxed 32 placings of 2 pairs of endings, and has a work of separation of 0.47 J/m² for this one", "CsO ends, before relaxing and in one cell of its face, in Cs, O at 0.6 Å, O at 1.8 Å, Cs at 2.4 Å", "CoAl ends, before relaxing and in one cell of its face, in Co, Al at 0.8 Å, Co at 1.6 Å, Al at 2.4 Å"], "other_endings": ["in the same DFT with CoAl ending in Al, Co at 0.8 Å, Al at 1.6 Å, Co at 2.4 Å, which ranks 0.03 J/m² behind: electron barrier 2.49 eV, hole barrier 0.74 eV, dipole +3.03 eV and work of separation 0.44 J/m², with a bare work function of 4.76 eV for CoAl and Al–Cs nearest across (its joined cell's furthest atom, of Cs, moved 0.28 Å; less sure, for charge in r²SCAN's own bands)"], "bonding": "shortest distance across 3.25 Å (Co–Cs, the film's atom first); contacts within 1.17 times their covalent radii and 0.7 Å of both atoms' shortest: Co–Cs 9.5 per nm² at 3.25–4.28 Å, Al–Cs 2.4 per nm² at 3.88–4.20 Å", "structure": {"cell_A": [[-6.421, 4.919, 0.0], [-4.281, -9.837, 0.0], [0.0, 0.0, 46.08]], "symbols": "Cs O O Cs Cs O O Cs Cs O O Cs Cs O O Cs Cs O O Cs Cs O O Cs Cs O O Cs Cs O O Cs Cs O O Cs Cs O O Cs Cs O O Cs Cs O O Cs Cs O O Cs Cs O O Cs Cs O O Cs Cs O O Cs Al Co Al Co Al Co Al Co Al Co Al Co Al Co Al Co Al Co Al Co Al Co Al Co Al Co Al Co Al Co Al Co Al Co Al Co Al Co Al Co Al Co Al Co Al Co Al Co Al Co Al Co Al Co Al Co Al Co Al Co Al Co Al Co Al Co Al Co Al Co Al Co Al Co Al Co Al Co Al Co Al Co Al Co Al Co Al Co Al Co Al Co Al Co Al Co", "substrate_atoms": 64, "positions_from_the_learned_potential_A": [[-6.44, -3.34, 6.86], [-6.44, -0.27, 7.58], [-4.3, -4.17, 8.7], [-4.29, -1.16, 9.34], [-4.28, -4.02, 11.8], [-4.28, -1.01, 12.44], [-4.28, -0.03, 13.58], [-6.42, -1.94, 14.22], [-6.42, -4.8, 16.66], [-6.42, -1.78, 17.29], [-6.42, -0.81, 18.44], [-4.28, -2.71, 19.08], [-6.36, -0.65, 21.59], [-4.25, -2.63, 22.13], [-4.24, -1.65, 23.23], [-6.38, -3.39, 24.14], [-2.16, -3.34, 6.86], [-2.16, -0.27, 7.58], [-6.44, 0.74, 8.7], [-6.43, 3.76, 9.34], [-6.42, 0.9, 11.8], [-6.42, 3.91, 12.44], [-6.42, 4.89, 13.58], [-2.14, -1.94, 14.22], [-2.14, -4.8, 16.66], [-2.14, -1.78, 17.29], [-2.14, -0.81, 18.44], [-6.42, 2.21, 19.08], [-2.14, -0.66, 21.61], [-6.39, 2.3, 22.13], [-6.4, 3.32, 23.2], [-2.1, -3.49, 24.12], [-4.3, 1.58, 6.86], [-8.58, -5.18, 7.58], [-2.16, 0.74, 8.7], [-6.43, -6.08, 9.34], [-2.14, 0.9, 11.8], [-6.42, -5.93, 12.44], [-6.42, -4.95, 13.58], [-4.28, 2.98, 14.22], [-4.28, 0.12, 16.66], [-4.28, 3.13, 17.29], [-8.56, -5.73, 18.44], [-6.42, -7.63, 19.08], [-8.53, -5.58, 21.58], [-6.41, -7.53, 22.1], [-6.39, -6.54, 23.2], [-4.27, 1.57, 24.19], [-4.3, -8.26, 6.86], [-4.3, -5.18, 7.58], [-8.58, -4.17, 8.7], [-8.57, -1.16, 9.34], [-8.56, -4.02, 11.8], [-8.56, -1.01, 12.44], [-8.56, -0.03, 13.58], [-4.28, -6.86, 14.22], [-4.28, -9.72, 16.66], [-4.28, -6.7, 17.29], [-4.28, -5.73, 18.44], [-8.56, -2.71, 19.08], [-4.26, -5.56, 21.58], [-8.51, -2.6, 22.1], [-8.52, -1.6, 23.18], [-4.24, -8.37, 24.04], [-5.95, -0.15, 39.22], [-5.0, -2.34, 38.4], [-3.7, -0.41, 37.74], [-5.95, -0.15, 36.81], [-5.01, -2.32, 36.04], [-3.71, -0.41, 35.22], [-5.97, -0.13, 34.42], [-5.03, -2.3, 33.62], [-3.72, -0.39, 32.81], [-5.98, -0.11, 32.01], [-5.03, -2.29, 31.17], [-3.73, -0.37, 30.41], [-5.99, -0.1, 29.59], [-5.05, -2.27, 28.75], [-3.76, -0.33, 27.91], [-6.05, -0.04, 27.31], [-6.31, -4.25, 39.22], [-5.35, -6.44, 38.4], [-4.05, -4.51, 37.74], [-6.31, -4.25, 36.81], [-5.37, -6.42, 36.04], [-4.06, -4.5, 35.22], [-6.33, -4.22, 34.42], [-5.38, -6.4, 33.62], [-4.07, -4.49, 32.81], [-6.34, -4.21, 32.01], [-5.39, -6.39, 31.18], [-4.09, -4.47, 30.4], [-6.35, -4.2, 29.6], [-5.41, -6.37, 28.75], [-4.11, -4.44, 27.91], [-6.4, -4.14, 27.34], [-2.38, 1.49, 39.22], [-1.43, -0.7, 38.4], [-4.41, -8.61, 37.74], [-2.38, 1.49, 36.81], [-1.45, -0.68, 36.04], [-4.42, -8.6, 35.22], [-2.4, 1.51, 34.42], [-1.46, -0.67, 33.62], [-4.43, -8.59, 32.81], [-2.42, 1.53, 32.01], [-1.47, -0.65, 31.17], [-4.44, -8.57, 30.41], [-2.43, 1.55, 29.6], [-1.49, -0.63, 28.75], [-4.45, -8.54, 27.95], [-2.45, 1.59, 27.33], [-2.74, -2.61, 39.22], [-8.21, 0.12, 38.4], [-6.91, 2.04, 37.74], [-2.74, -2.61, 36.81], [-8.22, 0.14, 36.04], [-6.92, 2.05, 35.22], [-2.76, -2.58, 34.42], [-8.24, 0.15, 33.62], [-6.93, 2.07, 32.81], [-2.77, -2.57, 32.01], [-8.24, 0.17, 31.17], [-6.94, 2.09, 30.4], [-2.78, -2.55, 29.6], [-8.26, 0.19, 28.74], [-6.96, 2.12, 27.91], [-2.84, -2.48, 27.33], [-3.09, -6.71, 39.22], [-8.56, -3.98, 38.4], [-7.26, -2.05, 37.74], [-3.1, -6.71, 36.81], [-8.58, -3.96, 36.04], [-7.27, -2.05, 35.22], [-3.12, -6.68, 34.42], [-8.59, -3.94, 33.62], [-7.28, -2.03, 32.81], [-3.13, -6.67, 32.01], [-8.6, -3.93, 31.18], [-7.3, -2.01, 30.41], [-3.14, -6.65, 29.59], [-8.61, -3.92, 28.75], [-7.32, -1.99, 27.92], [-3.19, -6.6, 27.31], [-5.59, 3.95, 39.22], [-4.64, 1.76, 38.4], [-7.62, -6.15, 37.74], [-5.6, 3.95, 36.81], [-4.66, 1.78, 36.04], [-7.63, -6.14, 35.22], [-5.62, 3.97, 34.42], [-4.67, 1.79, 33.62], [-7.64, -6.13, 32.81], [-5.63, 3.99, 32.01], [-4.68, 1.81, 31.17], [-7.66, -6.11, 30.4], [-5.64, 4.0, 29.59], [-4.69, 1.83, 28.74], [-7.68, -6.09, 27.9], [-5.69, 4.07, 27.31]], "relaxed_positions_A": [[-6.44, -3.34, 6.86], [-6.44, -0.27, 7.58], [-4.3, -4.17, 8.7], [-4.29, -1.16, 9.34], [-4.28, -4.02, 11.8], [-4.28, -1.01, 12.44], [-4.28, -0.03, 13.58], [-6.42, -1.94, 14.22], [-6.42, -4.8, 16.66], [-6.42, -1.78, 17.29], [-6.42, -0.81, 18.44], [-4.28, -2.71, 19.08], [-6.37, -0.65, 21.57], [-4.27, -2.63, 22.16], [-4.25, -1.63, 23.22], [-6.4, -3.45, 24.13], [-2.16, -3.34, 6.86], [-2.16, -0.27, 7.58], [-6.44, 0.74, 8.7], [-6.43, 3.76, 9.34], [-6.42, 0.9, 11.8], [-6.42, 3.91, 12.44], [-6.42, 4.89, 13.58], [-2.14, -1.94, 14.22], [-2.14, -4.8, 16.66], [-2.14, -1.78, 17.29], [-2.14, -0.81, 18.44], [-6.42, 2.21, 19.08], [-2.14, -0.67, 21.58], [-6.39, 2.31, 22.19], [-6.4, 3.35, 23.21], [-2.11, -3.5, 24.13], [-4.3, 1.58, 6.86], [-8.58, -5.18, 7.58], [-2.16, 0.74, 8.7], [-6.43, -6.08, 9.34], [-2.14, 0.9, 11.8], [-6.42, -5.93, 12.44], [-6.42, -4.95, 13.58], [-4.28, 2.98, 14.22], [-4.28, 0.12, 16.66], [-4.28, 3.13, 17.29], [-8.56, -5.73, 18.44], [-6.42, -7.63, 19.08], [-8.54, -5.58, 21.56], [-6.41, -7.53, 22.13], [-6.4, -6.53, 23.2], [-4.27, 1.51, 24.17], [-4.3, -8.26, 6.86], [-4.3, -5.18, 7.58], [-8.58, -4.17, 8.7], [-8.57, -1.16, 9.34], [-8.56, -4.02, 11.8], [-8.56, -1.01, 12.44], [-8.56, -0.03, 13.58], [-4.28, -6.86, 14.22], [-4.28, -9.72, 16.66], [-4.28, -6.7, 17.29], [-4.28, -5.73, 18.44], [-8.56, -2.71, 19.08], [-4.26, -5.57, 21.56], [-8.52, -2.59, 22.15], [-8.53, -1.57, 23.2], [-4.25, -8.39, 24.06], [-5.95, -0.15, 39.22], [-4.99, -2.34, 38.4], [-3.7, -0.42, 37.74], [-5.95, -0.15, 36.8], [-5.01, -2.32, 36.04], [-3.71, -0.41, 35.22], [-5.97, -0.13, 34.41], [-5.02, -2.31, 33.61], [-3.72, -0.39, 32.8], [-5.98, -0.11, 32.0], [-5.03, -2.29, 31.16], [-3.73, -0.37, 30.38], [-5.99, -0.1, 29.57], [-5.05, -2.27, 28.73], [-3.76, -0.34, 27.91], [-6.05, -0.04, 27.3], [-6.3, -4.25, 39.22], [-5.35, -6.44, 38.4], [-4.05, -4.52, 37.74], [-6.31, -4.25, 36.8], [-5.37, -6.42, 36.04], [-4.06, -4.51, 35.22], [-6.33, -4.23, 34.41], [-5.38, -6.41, 33.61], [-4.07, -4.49, 32.8], [-6.34, -4.21, 32.0], [-5.39, -6.39, 31.16], [-4.09, -4.47, 30.38], [-6.35, -4.2, 29.58], [-5.41, -6.37, 28.73], [-4.11, -4.44, 27.9], [-6.39, -4.15, 27.31], [-2.38, 1.49, 39.22], [-1.43, -0.7, 38.4], [-4.41, -8.62, 37.74], [-2.38, 1.49, 36.8], [-1.44, -0.68, 36.04], [-4.42, -8.61, 35.22], [-2.4, 1.51, 34.41], [-1.46, -0.67, 33.61], [-4.43, -8.59, 32.8], [-2.41, 1.53, 32.0], [-1.47, -0.65, 31.16], [-4.44, -8.57, 30.39], [-2.43, 1.55, 29.58], [-1.49, -0.63, 28.73], [-4.46, -8.54, 27.93], [-2.44, 1.6, 27.3], [-2.74, -2.61, 39.22], [-8.2, 0.12, 38.4], [-6.91, 2.04, 37.74], [-2.74, -2.61, 36.8], [-8.22, 0.14, 36.04], [-6.92, 2.05, 35.22], [-2.76, -2.59, 34.41], [-8.23, 0.15, 33.61], [-6.93, 2.06, 32.8], [-2.77, -2.57, 32.0], [-8.25, 0.17, 31.16], [-6.94, 2.09, 30.38], [-2.78, -2.56, 29.57], [-8.26, 0.19, 28.72], [-6.96, 2.12, 27.9], [-2.84, -2.47, 27.3], [-3.09, -6.71, 39.22], [-8.56, -3.98, 38.4], [-7.26, -2.06, 37.74], [-3.1, -6.71, 36.8], [-8.58, -3.96, 36.04], [-7.27, -2.05, 35.22], [-3.12, -6.69, 34.41], [-8.59, -3.95, 33.61], [-7.28, -2.03, 32.8], [-3.13, -6.67, 32.0], [-8.6, -3.93, 31.16], [-7.3, -2.01, 30.38], [-3.14, -6.65, 29.57], [-8.62, -3.91, 28.73], [-7.32, -1.99, 27.9], [-3.19, -6.59, 27.28], [-5.59, 3.95, 39.22], [-4.64, 1.76, 38.4], [-7.62, -6.16, 37.74], [-5.59, 3.95, 36.8], [-4.65, 1.78, 36.04], [-7.63, -6.15, 35.22], [-5.61, 3.97, 34.41], [-4.67, 1.79, 33.61], [-7.64, -6.13, 32.8], [-5.63, 3.99, 32.0], [-4.68, 1.81, 31.16], [-7.66, -6.11, 30.38], [-5.64, 4.0, 29.57], [-4.7, 1.83, 28.72], [-7.68, -6.09, 27.89], [-5.69, 4.07, 27.28]], "largest_force_eV_per_A": 0.019}, "notes_on_the_results": {"warnings": ["The Fermi level has reached r²SCAN's own valence band, whose carriers hold it back, so the barriers are less sure. The edges are read just behind the relaxed atoms."]}, "run_times": ["structure search with the learned potential PET-MAD and D3 (160 atoms): 234 s on 16 vCPUs (AMD EPYC).", "r²SCAN+rVV10 potentials and edges of a bulk crystal in our DFT code (4 atoms): 12 s on 16 vCPUs (AMD EPYC).", "HSE06 band edges of a bulk crystal in our DFT code (4 atoms): 8 s on 16 vCPUs (AMD EPYC).", "r²SCAN+rVV10 relaxation of a slab in our DFT code, 5 runs (64 to 160 atoms): 62 to 604 s each on 16 vCPUs (Intel Xeon).", "r²SCAN+rVV10 single point of a slab in our DFT code, 5 runs (64 to 160 atoms): 62 to 440 s each on 16 vCPUs (AMD EPYC, Intel Xeon)."]}